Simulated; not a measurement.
{"title": "Ordered monolayers of R–Si(OH)₃ (R = 1H,1H,2H,2H-perfluorodecyl) on α-quartz SiO₂(10-10) with 7.6 vicinal silanols per nm²", "method": "Plane-wave PAW DFT in VASP 6.6.1, at 0 K with no vibrations. rev-vdW-DF2 relaxed the structures, and r²SCAN+rVV10, optB88-vdW and BEEF-vdW are single points on those. The three vdW-DFs use VASP's recommended PAW datasets at 500 eV, and r²SCAN+rVV10 harder ones at 600 eV. The single points have real-space projectors, a dipole correction and on a metal a finer mesh of k-points than the relaxations. Smearing is Gaussian, of 0.15 eV on a metal and otherwise 0.03, and energies are extrapolated to none. At each density, rigid molecules with extended chains were packed from random starts, the learned potential PET-MAD-S with D3 relaxed and varied the best of those, and DFT relaxed the lowest few. The free molecule is the lowest of up to four conformers, with its chain extended.", "known_errors": "This kind of calculation missed our marks against measured monolayers, each of which was compared at its measured density, or else at the one with the lowest energy per molecule. For 33 layers the change of work function was off by 0.5 to 0.6 eV (69 to 87%, by the functional), mostly too negative, which is about as poor as guessing one value. Only 8 of those were measured from a clean face, and there rev-vdW-DF2 was off by 0.4 eV (56%). The tilts of 22 were off by 23° (109%), mostly too large. The thicknesses of 13 were off by 18%, and the densities of 18 by 19%, both mostly too small. The energies are unchecked. A second, harder search of 55 random layers found a packing over 0.1 eV lower for 3 of them, by up to 0.3 eV (16%). It moved their changes of work function, which depend strongly on the packing, by about 0.14 eV (12%) on average, and by up to 1.6 eV. Finer k-points moved 16 layers' energies by at most 0.02 eV (0.3% on average). The layer is a perfect crystal with at most three molecules in its cell, on a flat face. So small a cell can space the heads unevenly, which overstates a layer's crowding. A real layer has disordered chains, domains and pinholes, and may rebuild the face, as thiolates do on Cu, Ag and Au by binding adatoms. The search started from the stated form of the head, with acidic protons free to move, so another form may be lower. No barrier to forming the layer, or to its falling apart, was calculated. The energies leave out the entropy that a gas loses on binding, and any solvent, so they don't by themselves say which density forms. Its silanols aren't condensed with each other, as a real silane layer's partly are.", "face": {"name": "α-quartz SiO₂(10-10) with 7.6 vicinal silanols per nm²", "made": "The slab was cut from the bulk crystal, with six planes of Si. Its lowest layers are held at the bulk's places, and their cut bonds are capped with OH. Its top was annealed with the learned potential PET-MAD-S 1.6, and r²SCAN+rVV10 then chose among several forms. It keeps the lattice constants of r²SCAN+rVV10, and was relaxed again in each layer's own cell."}, "molecule": {"formula": "C₁₀H₇F₁₇O₃Si", "smiles": "O[Si](O)(O)CCC(F)(F)C(F)(F)C(F)(F)C(F)(F)C(F)(F)C(F)(F)C(F)(F)C(F)(F)F", "R": "1H,1H,2H,2H-perfluorodecyl"}, "equation": "O–H* + R–Si(OH)₃ → O–Si(OH)₂R* + H₂O", "notation": "* marks what is on the face, and a negative energy is downhill from the clean face and the gas. A tilt is from the face's normal, and the thickness runs from the clean face's highest atom to each molecule's highest, both other than H, and is averaged over the cell's molecules. The change of work function is that of the vacuum level over the face, against that under the slab. It leaves out band bending.", "layers": [{"molecules_per_nm²": 3.82, "area_per_molecule_Å²": 26.2, "molecules_in_the_cell": 1, "k_points": "4×3", "energy_of_the_equation_per_molecule_eV": {"rev-vdW-DF2": -1.12, "r²SCAN+rVV10": -1.35, "optB88-vdW": -1.72, "BEEF-vdW": -1.06}, "energy_per_area_in_rev-vdW-DF2_eV_per_nm²": -4.3, "change_of_work_function_eV": {"rev-vdW-DF2": 2.05, "r²SCAN+rVV10": 2.1, "optB88-vdW": 2.07, "BEEF-vdW": 2.08}, "tilt_of_each_tail_degrees": [17], "thickness_Å": 15.0, "gauche_bonds_within_the_cell's_tails": 0, "each_molecule's_bonds_to_the_face_Å": ["Si–O 1.70"], "packings_relaxed_with_the_potential": 80, "DFT's_other_packings_above_it_eV_per_molecule": [0.08, 0.12]}, {"molecules_per_nm²": 2.55, "area_per_molecule_Å²": 39.3, "molecules_in_the_cell": 2, "k_points": "2×3", "energy_of_the_equation_per_molecule_eV": {"rev-vdW-DF2": -1.08, "r²SCAN+rVV10": -1.29, "optB88-vdW": -1.6, "BEEF-vdW": -1.06}, "energy_per_area_in_rev-vdW-DF2_eV_per_nm²": -2.8, "change_of_work_function_eV": {"rev-vdW-DF2": 0.21, "r²SCAN+rVV10": 0.22, "optB88-vdW": 0.21, "BEEF-vdW": 0.23}, "tilt_of_each_tail_degrees": [46, 41], "thickness_Å": 11.8, "gauche_bonds_within_the_cell's_tails": 0, "each_molecule's_bonds_to_the_face_Å": ["Si–O 1.68", "Si–O 1.68"], "packings_relaxed_with_the_potential": 80, "DFT's_other_packings_above_it_eV_per_molecule": [0.03, 0.06]}], "between_the_densities": {"molecules_per_nm²_with_the_lowest_energy_per_molecule": {"rev-vdW-DF2": 3.82, "r²SCAN+rVV10": 3.82, "optB88-vdW": 3.82, "BEEF-vdW": 2.55}, "one_density_is_within_0.05_eV_of_the_lowest_in_every_method": true, "energy_of_each_added_molecule_eV": {"from 2.55 to 3.82 per nm²": {"rev-vdW-DF2": -1.2, "r²SCAN+rVV10": -1.5, "optB88-vdW": -2.0, "BEEF-vdW": -1.0}}, "note": "An added molecule's energy is a small difference between two layers, which magnifies their errors several times."}, "structure_of_one_layer": {"molecules_per_nm²": 3.82, "cell_Å": [[4.261, -2.353, 0.0], [2.599, 4.706, 0.0], [0.0, 0.0, 42.0]], "atoms_Å": ["Si 2.84 0.48 2.17 held", "O 4.24 1.07 2.73 held", "O 1.74 0.40 3.33 held", "O 2.33 3.49 3.90 held", "Si 5.00 1.33 4.12 held", "Si 1.14 -0.63 4.43 held", "O 4.76 2.84 4.67", "O 4.45 0.28 5.25", "O 0.93 0.14 5.84", "Si 5.01 -0.70 6.42", "O 2.21 2.18 6.93", "O 3.95 -0.71 7.65", "O 4.58 2.27 8.09", "Si 2.99 2.47 8.33", "Si 5.97 2.88 8.69", "O 2.76 4.00 8.83", "O 2.27 1.44 1.00 held", "H 1.33 1.63 1.06 held", "O 3.29 -0.99 1.61 held", "H 5.25 3.17 1.15 held", "O 2.45 1.53 9.56", "H 2.69 0.57 9.65", "O 3.14 -1.06 10.12", "Si 2.56 -1.38 11.69", "O 0.95 -1.70 11.53", "O 3.28 -2.64 12.37", "C 2.65 0.14 12.74", "C 2.18 -0.21 14.16", "C 2.18 1.00 15.08", "F 3.44 1.57 15.15", "F 1.34 1.98 14.59", "C 1.71 0.62 16.52", "F 0.41 0.20 16.41", "F 2.47 -0.45 16.92", "C 1.79 1.73 17.62", "F 3.08 2.16 17.73", "F 1.00 2.77 17.22", "C 1.32 1.25 19.05", "F 2.10 0.18 19.40", "F 0.02 0.84 18.98", "C 1.44 2.33 20.18", "F 0.77 3.45 19.79", "F 2.76 2.65 20.36", "C 0.85 1.87 21.57", "F -0.51 1.81 21.45", "F 1.31 0.62 21.87", "C 1.19 2.81 22.76", "F 0.84 4.09 22.44", "F 2.53 2.78 23.01", "C 0.47 2.45 24.11", "F 0.89 3.32 25.06", "F -0.87 2.55 24.00", "F 0.79 1.20 24.50", "H 0.58 -2.39 10.93", "H 4.07 -3.17 12.03", "H 3.68 0.54 12.77", "H 2.00 0.93 12.32", "H 2.83 -0.98 14.61", "H 1.15 -0.61 14.17"]}, "run_times": ["rev-vdW-DF2 relaxation of a molecule in VASP, with the learned potential PET-MAD-S choosing the steps, 2 runs (38 atoms): 879 to 1,079 s each on 32 vCPUs (AMD EPYC).", "single points of a molecule in VASP, in rev-vdW-DF2, optB88-vdW, BEEF-vdW (38 atoms): 2,614 s on 32 vCPUs (AMD EPYC).", "single points of a molecule in VASP, in r²SCAN+rVV10 (38 atoms): 759 s on 32 vCPUs (AMD EPYC).", "rev-vdW-DF2 relaxation of a molecule in VASP, with the learned potential PET-MAD-S choosing the steps (3 atoms): 206 s on 8 vCPUs (AMD EPYC).", "single points of a molecule in VASP, in rev-vdW-DF2, optB88-vdW, BEEF-vdW (3 atoms): 410 s on 8 vCPUs (AMD EPYC).", "single points of a molecule in VASP, in r²SCAN+rVV10 (3 atoms): 295 s on 8 vCPUs (AMD EPYC).", "search over packings with the learned potential PET-MAD-S and D3 (59 atoms): 464 s on 16 vCPUs (AMD EPYC).", "rev-vdW-DF2 relaxation in VASP, with the learned potential PET-MAD-S choosing the steps, 9 runs (59 to 142 atoms): 242 to 2,206 s each on 32 vCPUs (AMD EPYC, Intel Xeon).", "rev-vdW-DF2 relaxation in VASP, with the learned potential PET-MAD-S choosing the steps, 2 runs (24 atoms): 722 to 841 s each on 16 vCPUs (AMD EPYC).", "single points in VASP, in rev-vdW-DF2, optB88-vdW, BEEF-vdW, 3 runs (59 to 142 atoms): 383 to 1,007 s each on 32 vCPUs (AMD EPYC, Intel Xeon).", "single points in VASP, in r²SCAN+rVV10, 4 runs (24 to 142 atoms): 237 to 1,299 s each on 32 vCPUs (AMD EPYC, Intel Xeon).", "single points in VASP, in rev-vdW-DF2, with spin, 2 runs (59 to 142 atoms): 306 to 1,269 s each on 32 vCPUs (Intel Xeon).", "single points in VASP, in rev-vdW-DF2, optB88-vdW, BEEF-vdW (24 atoms): 318 s on 16 vCPUs (Intel Xeon).", "search over packings with the learned potential PET-MAD-S and D3 (142 atoms): 1,089 s on 32 vCPUs (AMD EPYC)."]}